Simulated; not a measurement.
{"series": "Ordered monolayers: R = phenyl; bare α-Al₂O₃(1-102); 2.74 molecules per nm²", "what_changes": "the head", "about": "These values are gathered from the members' own records, and the series may have further members that aren't given here. A pair of members is compared in the methods that have both. The methods disagree on it if two put it in opposite orders, each by more than any stated margin, and it's otherwise too close to tell if one is within that margin. Signs are counted likewise. A percentage is null where the mean size is within the margin. Agreement between methods doesn't show that they're right.", "quantities": [{"quantity": "the energy of the equation, per molecule, in eV", "methods_and_checks": ["Plane-wave PAW DFT in VASP 6.6.1, at 0 K with no vibrations. rev-vdW-DF2 relaxed the structures, and r²SCAN+rVV10, optB88-vdW and BEEF-vdW are single points on those. These calculations missed our marks against measured monolayers, as their changes of work function are off by 69 to 87%, mostly too negative, and their energies are unchecked. A second, harder search of 55 random layers found a packing over 0.1 eV lower for 3 of them, by up to 0.3 eV (16%). It moved their changes of work function, which depend strongly on the packing, by about 0.14 eV (12%) on average, and by up to 1.6 eV."], "members": [{"member": "R–COOH → RCOO* + H*", "rev-vdW-DF2": -3.16, "r²SCAN+rVV10": -3.41, "optB88-vdW": -3.41, "BEEF-vdW": -2.78}, {"member": "R–NH₂ → RNH₂*", "rev-vdW-DF2": -1.88, "r²SCAN+rVV10": -2.03, "optB88-vdW": -2.07, "BEEF-vdW": -1.51}, {"member": "R–OH → RO* + H*", "rev-vdW-DF2": -2.17, "r²SCAN+rVV10": -2.36, "optB88-vdW": -2.36, "BEEF-vdW": -1.71}, {"member": "R–PO(OH)₂ → RPO₃H* + H*", "note": "Protons moved as it relaxed. In each cell the molecules have given 3 to the face, where by the equation they give 2. The values are of the relaxed structure.", "rev-vdW-DF2": -4.32, "r²SCAN+rVV10": -4.64, "optB88-vdW": -4.6, "BEEF-vdW": -3.78}, {"member": "R–SH → RS* + H*", "rev-vdW-DF2": -1.84, "r²SCAN+rVV10": -2.0, "optB88-vdW": -2.02, "BEEF-vdW": -1.33}, {"member": "R–SO₃H → RSO₃* + H*", "rev-vdW-DF2": -3.64, "r²SCAN+rVV10": -3.95, "optB88-vdW": -3.93, "BEEF-vdW": -3.19}], "agreement": {"margin": 0.1, "all methods": {"on_each_member's_sign": {"agree": 6, "disagree": 0}, "on_each_pair's_order": {"agree": 14, "disagree": 0, "too_close_to_tell": 1}}, "r²SCAN+rVV10 against rev-vdW-DF2": {"on_each_member's_sign": {"agree": 6, "disagree": 0}, "on_each_pair's_order": {"agree": 14, "disagree": 0, "too_close_to_tell": 1}, "mean_difference": -0.23, "mean_absolute_difference_as_percent_of_the_mean_size": 8.1, "mean_absolute_difference_in_changes_between_members_as_percent_of_their_mean_size": 7.3}, "optB88-vdW against rev-vdW-DF2": {"on_each_member's_sign": {"agree": 6, "disagree": 0}, "on_each_pair's_order": {"agree": 14, "disagree": 0, "too_close_to_tell": 1}, "mean_difference": -0.23, "mean_absolute_difference_as_percent_of_the_mean_size": 8.1, "mean_absolute_difference_in_changes_between_members_as_percent_of_their_mean_size": 4.7}, "BEEF-vdW against rev-vdW-DF2": {"on_each_member's_sign": {"agree": 6, "disagree": 0}, "on_each_pair's_order": {"agree": 14, "disagree": 0, "too_close_to_tell": 1}, "mean_difference": 0.452, "mean_absolute_difference_as_percent_of_the_mean_size": 15.9, "mean_absolute_difference_in_changes_between_members_as_percent_of_their_mean_size": 6.7}}}, {"quantity": "the change of work function, in eV", "methods_and_checks": ["Plane-wave PAW DFT in VASP 6.6.1, at 0 K with no vibrations. rev-vdW-DF2 relaxed the structures, and r²SCAN+rVV10, optB88-vdW and BEEF-vdW are single points on those. These calculations missed our marks against measured monolayers, as their changes of work function are off by 69 to 87%, mostly too negative, and their energies are unchecked. A second, harder search of 55 random layers found a packing over 0.1 eV lower for 3 of them, by up to 0.3 eV (16%). It moved their changes of work function, which depend strongly on the packing, by about 0.14 eV (12%) on average, and by up to 1.6 eV."], "members": [{"member": "R–COOH → RCOO* + H*", "rev-vdW-DF2": -1.1, "r²SCAN+rVV10": -1.09, "optB88-vdW": -1.11, "BEEF-vdW": -1.04}, {"member": "R–NH₂ → RNH₂*", "rev-vdW-DF2": -1.53, "r²SCAN+rVV10": -1.53, "optB88-vdW": -1.54, "BEEF-vdW": -1.52}, {"member": "R–OH → RO* + H*", "rev-vdW-DF2": -0.43, "r²SCAN+rVV10": -0.39, "optB88-vdW": -0.43, "BEEF-vdW": -0.36}, {"member": "R–PO(OH)₂ → RPO₃H* + H*", "note": "Protons moved as it relaxed. In each cell the molecules have given 3 to the face, where by the equation they give 2. The values are of the relaxed structure.", "rev-vdW-DF2": -0.17, "r²SCAN+rVV10": -0.09, "optB88-vdW": -0.16, "BEEF-vdW": -0.07}, {"member": "R–SH → RS* + H*", "rev-vdW-DF2": 0.0, "r²SCAN+rVV10": 0.06, "optB88-vdW": 0.01, "BEEF-vdW": 0.08}, {"member": "R–SO₃H → RSO₃* + H*", "rev-vdW-DF2": -0.82, "r²SCAN+rVV10": -0.78, "optB88-vdW": -0.82, "BEEF-vdW": -0.74}], "agreement": {"margin": 0.3, "all methods": {"on_each_member's_sign": {"agree": 4, "disagree": 0, "too_close_to_tell": 2}, "on_each_pair's_order": {"agree": 12, "disagree": 0, "too_close_to_tell": 3}}, "r²SCAN+rVV10 against rev-vdW-DF2": {"on_each_member's_sign": {"agree": 4, "disagree": 0, "too_close_to_tell": 2}, "on_each_pair's_order": {"agree": 12, "disagree": 0, "too_close_to_tell": 3}, "mean_difference": 0.0383, "mean_absolute_difference_as_percent_of_the_mean_size": 5.7, "mean_absolute_difference_in_changes_between_members_as_percent_of_their_mean_size": 5.1}, "optB88-vdW against rev-vdW-DF2": {"on_each_member's_sign": {"agree": 4, "disagree": 0, "too_close_to_tell": 2}, "on_each_pair's_order": {"agree": 12, "disagree": 0, "too_close_to_tell": 3}, "mean_difference": 0.0, "mean_absolute_difference_as_percent_of_the_mean_size": 1.0, "mean_absolute_difference_in_changes_between_members_as_percent_of_their_mean_size": 1.5}, "BEEF-vdW against rev-vdW-DF2": {"on_each_member's_sign": {"agree": 4, "disagree": 0, "too_close_to_tell": 2}, "on_each_pair's_order": {"agree": 12, "disagree": 0, "too_close_to_tell": 3}, "mean_difference": 0.0667, "mean_absolute_difference_as_percent_of_the_mean_size": 9.9, "mean_absolute_difference_in_changes_between_members_as_percent_of_their_mean_size": 4.8}}}]}